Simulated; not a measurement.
{"series": "On a face-centred cubic metal's (111) face with an adatom, a metal atom takes 2 Cl and then 2 PMe₃", "what_changes": "the metal", "about": "These values are gathered from the members' own records, and the series may have further members that aren't given here. A pair of members is compared in the methods that have both. The methods disagree on it if two put it in opposite orders, each by more than any stated margin, and it's otherwise too close to tell if one is within that margin. Signs are counted likewise. A percentage is null where the mean size is within the margin. Agreement between methods doesn't show that they're right.", "quantities": [{"quantity": "the energy to take up the last ligand, in eV", "methods_and_checks": ["A model of a step in thermal atomic layer etching. Materials and reagents are varied systematically, so this pair needn't be a known or workable etch. Each value is the energy of its equation's right side less the left, so a large positive one is a very unfavourable step. What isn't in square brackets is a gas. Each gas is the one written molecule, though some would condense or form dimers, as those of Al and Ga do strongly. Plane-wave PAW DFT, with no zero-point terms. Learned potentials proposed the structures, r²SCAN+rVV10 converged them, and any other method is a single point on those. RPBE has no dispersion term, so can put a state that dispersion binds, as it does a large adsorbed molecule, far too high. This sort of step hasn't been checked against measurements on surfaces."], "members": [{"member": "Cu", "note": "[Cu with 2 Cl and 1 PMe₃] + PMe₃ → [Cu with 2 Cl and 2 PMe₃]. With 2 Cl and 1 PMe₃, a ligand is mainly bonded to a terrace atom. PMe₃ is trimethylphosphine. By a learned potential, the surface with 2 Cl and 2 PMe₃ on its Cu atom is metastable by about 1.3 eV. Its own record lists a doubt.", "r²SCAN+rVV10": -0.8, "rev-vdW-DF2": -0.69, "RPBE": -0.06}, {"member": "Ir", "note": "[Ir with 2 Cl and 1 PMe₃] + PMe₃ → [Ir with 2 Cl and 2 PMe₃]. PMe₃ is trimethylphosphine. By a learned potential, the surface with 2 Cl and 1 PMe₃ on its Ir atom is metastable by about 0.7 eV.", "r²SCAN+rVV10": -2.33, "rev-vdW-DF2": -2.03, "RPBE": -0.87}, {"member": "Ni", "note": "One of its states wasn't found as a sound minimum, though it may have one."}, {"member": "Rh", "note": "[Rh with 2 Cl and 1 PMe₃] + PMe₃ → [Rh with 2 Cl and 2 PMe₃]. PMe₃ is trimethylphosphine. By a learned potential, the surface with 2 Cl and 1 PMe₃ on its Rh atom is metastable by about 0.6 eV. Its own record lists a doubt.", "r²SCAN+rVV10": -1.86, "rev-vdW-DF2": -1.73, "RPBE": -0.53}], "agreement": {"margin": 0.03, "all methods but RPBE": {"on_each_member's_sign": {"agree": 3, "disagree": 0}, "on_each_pair's_order": {"agree": 3, "disagree": 0}}, "all methods": {"on_each_member's_sign": {"agree": 3, "disagree": 0}, "on_each_pair's_order": {"agree": 3, "disagree": 0}}, "rev-vdW-DF2 against r²SCAN+rVV10": {"on_each_member's_sign": {"agree": 3, "disagree": 0}, "on_each_pair's_order": {"agree": 3, "disagree": 0}, "mean_difference": 0.18, "mean_absolute_difference_as_percent_of_the_mean_size": 10.8, "mean_absolute_difference_in_changes_between_members_as_percent_of_their_mean_size": 12.4}, "RPBE against r²SCAN+rVV10": {"on_each_member's_sign": {"agree": 3, "disagree": 0}, "on_each_pair's_order": {"agree": 3, "disagree": 0}, "mean_difference": 1.18, "mean_absolute_difference_as_percent_of_the_mean_size": 70.7, "mean_absolute_difference_in_changes_between_members_as_percent_of_their_mean_size": 47.1}}}, {"quantity": "the energy for the atom to leave with its ligands, in eV", "methods_and_checks": ["A model of a step in thermal atomic layer etching. Materials and reagents are varied systematically, so this pair needn't be a known or workable etch. Each value is the energy of its equation's right side less the left, so a large positive one is a very unfavourable step. What isn't in square brackets is a gas. Each gas is the one written molecule, though some would condense or form dimers, as those of Al and Ga do strongly. Plane-wave PAW DFT, with no zero-point terms. Learned potentials proposed the structures, r²SCAN+rVV10 converged them, and any other method is a single point on those. RPBE has no dispersion term, so can put a state that dispersion binds, as it does a large adsorbed molecule, far too high. This sort of step hasn't been checked against measurements on surfaces."], "members": [{"member": "Cu", "note": "[Cu with 2 Cl and 2 PMe₃] → [flat surface] + CuCl₂(PMe₃)₂. By a learned potential, the surface with 2 Cl and 2 PMe₃ on its Cu atom is metastable by about 1.3 eV. Its own record lists a doubt.", "r²SCAN+rVV10": 2.94, "rev-vdW-DF2": 2.46, "RPBE": 0.6}, {"member": "Ir", "note": "[Ir with 2 Cl and 2 PMe₃] → [flat surface] + IrCl₂(PMe₃)₂. By a learned potential, the surface with 2 Cl and 2 PMe₃ on its Ir atom is metastable by about 0.6 eV.", "r²SCAN+rVV10": 4.51, "rev-vdW-DF2": 4.07, "RPBE": 1.42}, {"member": "Ni", "note": "One of its states wasn't found as a sound minimum, though it may have one."}, {"member": "Rh", "note": "[Rh with 2 Cl and 2 PMe₃] → [flat surface] + RhCl₂(PMe₃)₂. By a learned potential, the surface with 2 Cl and 2 PMe₃ on its Rh atom is metastable by about 0.4 eV. Its own record lists a doubt.", "r²SCAN+rVV10": 4.18, "rev-vdW-DF2": 3.82, "RPBE": 1.23}], "agreement": {"margin": 0.03, "all methods but RPBE": {"on_each_member's_sign": {"agree": 3, "disagree": 0}, "on_each_pair's_order": {"agree": 3, "disagree": 0}}, "all methods": {"on_each_member's_sign": {"agree": 3, "disagree": 0}, "on_each_pair's_order": {"agree": 3, "disagree": 0}}, "rev-vdW-DF2 against r²SCAN+rVV10": {"on_each_member's_sign": {"agree": 3, "disagree": 0}, "on_each_pair's_order": {"agree": 3, "disagree": 0}, "mean_difference": -0.427, "mean_absolute_difference_as_percent_of_the_mean_size": 11.0, "mean_absolute_difference_in_changes_between_members_as_percent_of_their_mean_size": 7.6}, "RPBE against r²SCAN+rVV10": {"on_each_member's_sign": {"agree": 3, "disagree": 0}, "on_each_pair's_order": {"agree": 3, "disagree": 0}, "mean_difference": -2.79, "mean_absolute_difference_as_percent_of_the_mean_size": 72.1, "mean_absolute_difference_in_changes_between_members_as_percent_of_their_mean_size": 47.8}}}, {"quantity": "the energy of the whole removal from this site, in eV", "methods_and_checks": ["A model of a step in thermal atomic layer etching. Materials and reagents are varied systematically, so this pair needn't be a known or workable etch. Each value is the energy of its equation's right side less the left, so a large positive one is a very unfavourable step. What isn't in square brackets is a gas. Each gas is the one written molecule, though some would condense or form dimers, as those of Al and Ga do strongly. Plane-wave PAW DFT, with no zero-point terms. Learned potentials proposed the structures, r²SCAN+rVV10 converged them, and any other method is a single point on those. RPBE has no dispersion term, so can put a state that dispersion binds, as it does a large adsorbed molecule, far too high. This sort of step hasn't been checked against measurements on surfaces."], "members": [{"member": "Cu", "note": "[surface] + 2 HCl + 2 PMe₃ → [flat surface] + CuCl₂(PMe₃)₂ + H₂. Its own record lists a doubt.", "r²SCAN+rVV10": -2.55, "rev-vdW-DF2": -2.14, "RPBE": -1.62}, {"member": "Ir", "note": "[surface] + 2 HCl + 2 PMe₃ → [flat surface] + IrCl₂(PMe₃)₂ + H₂.", "r²SCAN+rVV10": -3.46, "rev-vdW-DF2": -2.96, "RPBE": -2.51}, {"member": "Ni", "note": "[surface] + 2 HCl + 2 PMe₃ → [flat surface] + NiCl₂(PMe₃)₂ + H₂. In r²SCAN+rVV10 another spin of NiCl₂(PMe₃)₂ lies within 0.3 eV, which the other methods didn't calculate and may prefer.", "r²SCAN+rVV10": -3.6, "rev-vdW-DF2": -3.18, "RPBE": -2.49}, {"member": "Rh", "note": "[surface] + 2 HCl + 2 PMe₃ → [flat surface] + RhCl₂(PMe₃)₂ + H₂. Its own record lists a doubt.", "r²SCAN+rVV10": -3.35, "rev-vdW-DF2": -2.97, "RPBE": -2.38}], "agreement": {"margin": 0.03, "rev-vdW-DF2 against r²SCAN+rVV10": {"on_each_member's_sign": {"agree": 4, "disagree": 0}, "on_each_pair's_order": {"agree": 5, "disagree": 0, "too_close_to_tell": 1}, "mean_difference": 0.427, "mean_absolute_difference_as_percent_of_the_mean_size": 13.2, "mean_absolute_difference_in_changes_between_members_as_percent_of_their_mean_size": 11.3}, "RPBE against r²SCAN+rVV10": {"on_each_member's_sign": {"agree": 4, "disagree": 0}, "on_each_pair's_order": {"agree": 5, "disagree": 0, "too_close_to_tell": 1}, "mean_difference": 0.99, "mean_absolute_difference_as_percent_of_the_mean_size": 30.6, "mean_absolute_difference_in_changes_between_members_as_percent_of_their_mean_size": 17.2}}}, {"quantity": "the energy of the whole removal from the bulk crystal, in eV", "methods_and_checks": ["A model of a step in thermal atomic layer etching. Materials and reagents are varied systematically, so this pair needn't be a known or workable etch. Each value is the energy of its equation's right side less the left, so a large positive one is a very unfavourable step. What isn't in square brackets is a gas. Each gas is the one written molecule, though some would condense or form dimers, as those of Al and Ga do strongly. Plane-wave PAW DFT, with no zero-point terms. Learned potentials proposed the structures, r²SCAN+rVV10 converged them, and any other method is a single point on those. RPBE has no dispersion term, so can put a state that dispersion binds, as it does a large adsorbed molecule, far too high. This sort of step hasn't been checked against measurements on surfaces."], "members": [{"member": "Cu", "note": "[Cu's share of the crystal] + 2 HCl + 2 PMe₃ → CuCl₂(PMe₃)₂ + H₂. Its own record lists a doubt.", "r²SCAN+rVV10": -1.58, "rev-vdW-DF2": -1.31, "RPBE": -0.9}, {"member": "Ir", "note": "[Ir's share of the crystal] + 2 HCl + 2 PMe₃ → IrCl₂(PMe₃)₂ + H₂.", "r²SCAN+rVV10": -1.33, "rev-vdW-DF2": -0.97, "RPBE": -0.72}, {"member": "Ni", "note": "[Ni's share of the crystal] + 2 HCl + 2 PMe₃ → NiCl₂(PMe₃)₂ + H₂. In r²SCAN+rVV10 another spin of NiCl₂(PMe₃)₂ lies within 0.3 eV, which the other methods didn't calculate and may prefer.", "r²SCAN+rVV10": -2.29, "rev-vdW-DF2": -2.04, "RPBE": -1.49}, {"member": "Rh", "note": "[Rh's share of the crystal] + 2 HCl + 2 PMe₃ → RhCl₂(PMe₃)₂ + H₂. Its own record lists a doubt.", "r²SCAN+rVV10": -1.77, "rev-vdW-DF2": -1.35, "RPBE": -1.08}], "agreement": {"margin": 0.03, "rev-vdW-DF2 against r²SCAN+rVV10": {"on_each_member's_sign": {"agree": 4, "disagree": 0}, "on_each_pair's_order": {"agree": 6, "disagree": 0}, "mean_difference": 0.325, "mean_absolute_difference_as_percent_of_the_mean_size": 18.7, "mean_absolute_difference_in_changes_between_members_as_percent_of_their_mean_size": 19.5}, "RPBE against r²SCAN+rVV10": {"on_each_member's_sign": {"agree": 4, "disagree": 0}, "on_each_pair's_order": {"agree": 6, "disagree": 0}, "mean_difference": 0.695, "mean_absolute_difference_as_percent_of_the_mean_size": 39.9, "mean_absolute_difference_in_changes_between_members_as_percent_of_their_mean_size": 18.9}}}]}